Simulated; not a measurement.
{"material": "P4/nmm SnO(001) on Cc Ga₂Se₃(010)", "family": "junctions of semiconductors and insulators", "design": {"substrate": "Ga2Se3", "film": "SnO", "fit": 1}, "method": "One abrupt interface between two stoichiometric slabs in vacuum, at 0 K, with the film strained to the substrate. Indices are on the axes of each space group's standard setting. Each crystal was relaxed beforehand in r²SCAN+rVV10 in VASP. The learned potential PET-MAD ranked its faces and endings, and with D3 chose the arrangement, and but for magnetic metals and some other magnets set the film's thinning and inner displacements and each slab's far face, which DFT holds as they are. r²SCAN+rVV10 in our DFT code (PAW, 480 eV, dipole correction) relaxed up to 6 Å on each side of the interface, and the same atoms of each slab alone, for up to three pairs of endings. The values are those of the pair with the highest work of separation less the cost of its two cuts, which is the potential's less what the bare slabs gain in DFT. Band edges are those of the unstrained bulk crystals in HSE06, plus any spin–orbit shift from r²SCAN in VASP, lined up by the atoms' potentials in each slab's middle, and followed to the interface along any field there.", "check_against_measurements": {"summary": "The valence offsets were compared with published measurements on 103 pairs, whatever face was measured, and the conduction offsets on 40, many of them derived from measured gaps. They were 0.91 and 0.93 eV off (root mean square). Half of the valence offsets were within 0.38 eV, but 19 missed by over 1 eV, and the worst by 3.9 eV. Sorted afterwards, those with a face that is said to be made neutral by a partly filled plane, or with a warning of a field, did no better than predicting no change, and those with a gap of over 6 eV were about 1.2 eV off. The work and the dipole are unchecked. About a fifth of the library was added after this comparison: most of its magnets, ordered alloys and semimetals, every crystal of over 24 atoms, and those with Pr, Nd or a noble gas.", "properties": {"valence offset": {"bar": "missed, with a mean error in a change of 0.92 eV, against a bar of 0.35 and 1.76 for predicting no change", "least_change_taken_as_resolved": "0.95 eV"}, "conduction offset": {"bar": "missed, with a mean error in a change of 0.70 eV, against a bar of 0.35 and 1.42 for predicting no change", "least_change_taken_as_resolved": "0.95 eV"}}}, "known_limit": "Our DFT code often warns that a k-mesh, which is shifted off Γ, lacks the crystal's symmetry. For 107 bulk crystals with that warning, the HSE06 gaps were within 0.1 eV of VASP's. Its effect on the slabs is untested.", "warnings": ["Nothing tests how far the two crystals would react in time, or whether this interface could be grown. Other faces, endings or oxygen contents can give very different values."], "caution": "Some of these results are doubtful; see the notes after them.", "substrate": {"formula": "Ga2Se3", "space_group": "Cc", "lattice_lengths_A": [6.68, 11.665, 6.658], "face": "(010)", "cells_in_the_ending": 1, "outer_planes_before_relaxing": "GaSe₂, Ga₂Se₂ at 2.0 Å", "on_the_relaxed_bare_face": "each element's outermost atom lies at a depth of 0.0 Å for Se and 0.6 Å for Ga", "hse06_gap_eV": 2.06, "r2scan_rvv10_gap_without_spin_orbit_coupling_eV": 1.6, "spin_orbit_coupling_included": true, "bare_ionisation_energy_eV": 5.81, "bare_electron_affinity_eV": 3.75}, "film": {"formula": "SnO", "space_group": "P4/nmm", "lattice_lengths_A": [3.797, 3.797, 4.771], "face": "(001)", "cells_in_the_ending": 1, "outer_planes_before_relaxing": "Sn, O₂ at 1.2 Å, Sn at 2.3 Å", "on_the_relaxed_bare_face": "each element's outermost atom lies at a depth of 0.0 Å for Sn and 1.1 Å for O", "note": "The lattice lengths are the unstrained crystal's, and the bare levels the strained film's.", "hse06_gap_eV": 0.24, "r2scan_rvv10_gap_without_spin_orbit_coupling_eV": -0.01, "spin_orbit_coupling_included": true, "bare_ionisation_energy_eV": 4.38, "bare_electron_affinity_eV": 4.14}, "fit": "6 cells of SnO(001) on 2 of Ga₂Se₃(010), with [100] along [101], in 84.2 Å² and 200 atoms; the film is strained by +2.4% and −4.9% in the plane and +1.4% along its normal", "values": {"valence_offset_eV": 0.84, "conduction_offset_eV": -0.97, "work_of_separation_J_per_m2": 0.46, "shortest_distance_across_A": 2.66, "interface_dipole_eV": -0.58, "alignment": "straddling (type I), with the lower conduction edge in SnO and the higher valence edge in SnO"}, "standard_errors": {}, "definitions": {"valence_offset_eV": "The film's valence edge less the substrate's.", "conduction_offset_eV": "The film's conduction edge less the substrate's.", "work_of_separation_J_per_m2": "The energy to part the interface into two relaxed slabs, with the film still strained.", "shortest_distance_across_A": "The shortest distance between an atom of the substrate and one of the film.", "interface_dipole_eV": "How far joining raises the film's levels against the substrate's, from where a common vacuum level puts them."}, "search": ["the learned potential PET-MAD, with D3's dispersion, relaxed 32 placings, and has a work of separation of 0.41 J/m² for this one", "Ga₂Se₃ ends, before relaxing and in one cell of its face, in GaSe₂, Ga₂Se₂ at 2.0 Å", "SnO ends, before relaxing and in one cell of its face, in Sn, O₂ at 1.2 Å, Sn at 2.3 Å"], "other_endings": [], "bonding": "shortest distance across 2.66 Å (Sn–Ga, the film's atom first); contacts within 1.17 times their covalent radii and 0.7 Å of both atoms' shortest: Sn–Ga 2.4 per nm² at 2.66–2.74 Å", "structure": {"cell_A": [[4.516, 6.327, 0.0], [-8.8, 6.327, 0.0], [0.0, 0.0, 60.48]], "symbols": "Se Se Ga Se Ga Ga Se Ga Se Se Se Se Ga Se Ga Ga Se Ga Se Se Se Se Ga Se Ga Ga Se Ga Se Se Se Se Ga Se Ga Ga Se Ga Se Se Se Se Ga Se Ga Ga Se Ga Se Se Se Se Ga Se Ga Ga Se Ga Se Se Se Se Ga Se Ga Ga Se Ga Se Se Se Se Ga Se Ga Ga Se Ga Se Se Sn O O Sn Sn O O Sn Sn O O Sn Sn O O Sn Sn O O Sn Sn O O Sn Sn O O Sn Sn O O Sn Sn O O Sn Sn O O Sn Sn O O Sn Sn O O Sn Sn O O Sn Sn O O Sn Sn O O Sn Sn O O Sn Sn O O Sn Sn O O Sn Sn O O Sn Sn O O Sn Sn O O Sn Sn O O Sn Sn O O Sn Sn O O Sn Sn O O Sn Sn O O Sn Sn O O Sn Sn O O Sn Sn O O Sn Sn O O Sn", "substrate_atoms": 80, "positions_from_the_learned_potential_A": [[2.2, 5.34, 7.28], [0.12, 2.29, 7.43], [-2.51, 6.4, 7.89], [-5.51, 8.56, 9.26], [-3.2, 9.31, 9.37], [1.28, 6.08, 9.35], [-1.08, 5.41, 9.55], [-6.53, 9.49, 11.29], [2.35, 5.49, 11.36], [0.04, 2.11, 11.38], [-5.43, 8.44, 13.22], [-0.95, 5.5, 13.24], [-3.22, 9.49, 13.29], [2.21, 5.43, 15.11], [-4.25, 12.46, 15.18], [-6.5, 9.3, 15.25], [-0.05, 2.26, 15.33], [-5.48, 6.33, 17.15], [-5.35, 8.66, 17.19], [-1.03, 5.27, 17.21], [2.29, 5.27, 19.06], [0.12, 2.33, 19.08], [-2.15, 6.33, 19.12], [-5.52, 8.59, 20.94], [-3.18, 9.3, 21.01], [1.22, 6.13, 21.08], [-1.12, 5.43, 21.16], [2.25, 3.17, 22.98], [2.38, 5.5, 23.02], [0.04, 2.11, 23.04], [-5.48, 8.49, 24.94], [-0.84, 5.44, 24.87], [-3.26, 9.54, 24.92], [2.26, 5.42, 27.12], [-4.14, 12.4, 27.04], [-6.51, 9.3, 27.04], [-0.03, 2.23, 27.12], [-5.35, 6.1, 28.65], [-5.17, 8.46, 28.82], [-1.36, 5.51, 28.89], [-4.46, 5.34, 7.28], [-2.03, 8.62, 7.43], [4.15, 6.4, 7.89], [1.15, 8.56, 9.26], [-1.06, 2.98, 9.37], [-5.38, 6.08, 9.35], [-3.23, 11.74, 9.55], [-4.39, 3.16, 11.29], [-4.31, 5.49, 11.36], [-2.1, 8.44, 11.38], [1.22, 8.44, 13.22], [-7.61, 5.5, 13.24], [-1.08, 3.17, 13.29], [-4.45, 5.43, 15.11], [-2.1, 6.13, 15.18], [0.15, 9.3, 15.25], [-2.19, 8.59, 15.33], [1.18, 6.33, 17.15], [-3.21, 2.33, 17.19], [-3.18, 11.6, 17.21], [-4.36, 5.27, 19.06], [-2.02, 8.66, 19.08], [4.51, 6.33, 19.12], [1.14, 8.59, 20.94], [-1.03, 2.97, 21.01], [-5.43, 6.13, 21.08], [-3.26, 11.75, 21.16], [0.11, 9.49, 22.98], [-4.28, 5.5, 23.02], [-2.11, 8.44, 23.04], [1.26, 8.4, 24.86], [-3.26, 11.88, 24.92], [-1.02, 3.12, 25.01], [-4.45, 5.44, 26.52], [-2.09, 6.11, 26.72], [0.1, 9.35, 26.76], [-2.2, 8.58, 26.88], [0.83, 6.41, 28.87], [1.1, 8.78, 28.8], [-2.99, 11.5, 28.93], [0.45, 9.12, 53.2], [-1.01, 10.18, 51.95], [-2.93, 4.38, 52.1], [-4.4, 5.43, 50.86], [0.46, 9.11, 48.23], [-1.01, 10.17, 47.0], [-2.93, 4.37, 47.13], [-4.4, 5.42, 45.9], [0.46, 9.11, 43.39], [-1.01, 10.17, 42.16], [-2.93, 4.37, 42.29], [-4.4, 5.42, 41.06], [0.46, 9.11, 38.55], [-1.01, 10.17, 37.32], [-2.93, 4.37, 37.45], [-4.4, 5.42, 36.22], [0.41, 9.17, 33.42], [-0.98, 10.2, 32.05], [-2.93, 4.37, 32.25], [-4.39, 5.44, 31.12], [3.39, 7.01, 53.2], [1.92, 8.07, 51.95], [0.0, 2.27, 52.1], [-1.46, 3.32, 50.86], [3.39, 7.0, 48.23], [1.92, 8.06, 47.0], [0.0, 2.26, 47.13], [-1.46, 3.31, 45.9], [3.39, 7.0, 43.39], [1.92, 8.06, 42.16], [0.0, 2.26, 42.29], [-1.46, 3.31, 41.06], [3.39, 7.0, 38.55], [1.92, 8.06, 37.32], [0.0, 2.26, 37.45], [-1.46, 3.31, 36.22], [3.44, 7.02, 33.8], [1.95, 8.02, 32.42], [-0.03, 2.29, 32.83], [-1.3, 3.21, 31.26], [-2.48, 11.23, 53.2], [-3.95, 12.29, 51.95], [-5.87, 6.49, 52.1], [-7.33, 7.54, 50.86], [-2.48, 11.22, 48.23], [-3.94, 12.28, 47.0], [-5.86, 6.48, 47.13], [-7.33, 7.53, 45.9], [-2.48, 11.22, 43.39], [-3.94, 12.28, 42.16], [-5.86, 6.48, 42.29], [-7.33, 7.53, 41.06], [-2.48, 11.22, 38.55], [-3.94, 12.28, 37.32], [-5.86, 6.48, 37.45], [-7.33, 7.53, 36.22], [-2.45, 11.19, 33.41], [-4.0, 12.32, 32.44], [-5.86, 6.48, 32.27], [-7.47, 7.64, 31.27], [-1.8, 5.96, 53.2], [-3.27, 7.01, 51.95], [-0.67, 7.54, 52.1], [-2.14, 8.59, 50.86], [-1.8, 5.95, 48.23], [-3.27, 7.0, 47.0], [-0.67, 7.53, 47.13], [-2.14, 8.59, 45.9], [-1.8, 5.95, 43.39], [-3.27, 7.0, 42.16], [-0.67, 7.53, 42.29], [-2.14, 8.59, 41.06], [-1.8, 5.95, 38.55], [-3.27, 7.0, 37.32], [-0.67, 7.53, 37.45], [-2.14, 8.59, 36.22], [-1.86, 5.98, 33.42], [-3.28, 6.98, 32.06], [-0.66, 7.53, 32.32], [-2.13, 8.58, 30.91], [1.13, 3.85, 53.2], [-0.34, 4.9, 51.95], [2.26, 5.43, 52.1], [0.79, 6.49, 50.86], [1.13, 3.84, 48.23], [-0.33, 4.89, 47.0], [2.26, 5.42, 47.13], [0.79, 6.48, 45.9], [1.13, 3.84, 43.39], [-0.33, 4.89, 42.16], [2.26, 5.42, 42.29], [0.79, 6.48, 41.06], [1.13, 3.84, 38.55], [-0.33, 4.89, 37.32], [2.26, 5.42, 37.45], [0.79, 6.48, 36.22], [1.14, 3.8, 33.8], [-0.28, 4.89, 32.41], [2.25, 5.44, 32.81], [0.93, 6.39, 31.52], [-4.74, 8.07, 53.2], [-6.21, 9.12, 51.95], [-3.61, 9.65, 52.1], [-5.07, 10.7, 50.86], [-4.73, 8.06, 48.23], [-6.2, 9.11, 47.0], [-3.61, 9.64, 47.13], [-5.07, 10.7, 45.9], [-4.73, 8.06, 43.39], [-6.2, 9.11, 42.16], [-3.61, 9.64, 42.29], [-5.07, 10.7, 41.06], [-4.73, 8.06, 38.55], [-6.2, 9.11, 37.32], [-3.61, 9.64, 37.45], [-5.07, 10.7, 36.22], [-4.69, 8.05, 33.41], [-6.25, 9.16, 32.46], [-3.6, 9.64, 32.28], [-5.19, 10.77, 31.29]], "relaxed_positions_A": [[2.2, 5.34, 7.28], [0.12, 2.29, 7.43], [-2.51, 6.4, 7.89], [-5.51, 8.56, 9.26], [-3.2, 9.31, 9.37], [1.28, 6.08, 9.35], [-1.08, 5.41, 9.55], [-6.53, 9.49, 11.29], [2.35, 5.49, 11.36], [0.04, 2.11, 11.38], [-5.43, 8.44, 13.22], [-0.95, 5.5, 13.24], [-3.22, 9.49, 13.29], [2.21, 5.43, 15.11], [-4.25, 12.46, 15.18], [-6.5, 9.3, 15.25], [-0.05, 2.26, 15.33], [-5.48, 6.33, 17.15], [-5.35, 8.66, 17.19], [-1.03, 5.27, 17.21], [2.29, 5.27, 19.06], [0.12, 2.33, 19.08], [-2.15, 6.33, 19.12], [-5.52, 8.59, 20.94], [-3.18, 9.3, 21.01], [1.22, 6.13, 21.08], [-1.12, 5.43, 21.16], [2.25, 3.17, 22.98], [2.38, 5.5, 23.02], [0.04, 2.11, 23.04], [-5.48, 8.49, 24.94], [-0.82, 5.44, 24.87], [-3.26, 9.54, 24.92], [2.26, 5.43, 27.11], [-4.14, 12.4, 27.04], [-6.5, 9.3, 27.03], [-0.03, 2.23, 27.12], [-5.35, 6.09, 28.65], [-5.16, 8.46, 28.82], [-1.36, 5.51, 28.88], [-4.46, 5.34, 7.28], [-2.03, 8.62, 7.43], [4.15, 6.4, 7.89], [1.15, 8.56, 9.26], [-1.06, 2.98, 9.37], [-5.38, 6.08, 9.35], [-3.23, 11.74, 9.55], [-4.39, 3.16, 11.29], [-4.31, 5.49, 11.36], [-2.1, 8.44, 11.38], [1.22, 8.44, 13.22], [-7.61, 5.5, 13.24], [-1.08, 3.17, 13.29], [-4.45, 5.43, 15.11], [-2.1, 6.13, 15.18], [0.15, 9.3, 15.25], [-2.19, 8.59, 15.33], [1.18, 6.33, 17.15], [-3.21, 2.33, 17.19], [-3.18, 11.6, 17.21], [-4.36, 5.27, 19.06], [-2.02, 8.66, 19.08], [4.51, 6.33, 19.12], [1.14, 8.59, 20.94], [-1.03, 2.97, 21.01], [-5.43, 6.13, 21.08], [-3.26, 11.75, 21.16], [0.11, 9.49, 22.98], [-4.28, 5.5, 23.02], [-2.11, 8.44, 23.04], [1.27, 8.39, 24.86], [-3.25, 11.88, 24.92], [-1.03, 3.12, 25.01], [-4.44, 5.44, 26.52], [-2.09, 6.12, 26.71], [0.09, 9.35, 26.74], [-2.2, 8.58, 26.88], [0.83, 6.42, 28.86], [1.11, 8.78, 28.78], [-2.99, 11.49, 28.94], [0.45, 9.13, 53.15], [-1.02, 10.18, 51.9], [-2.93, 4.38, 52.05], [-4.4, 5.44, 50.81], [0.46, 9.12, 48.18], [-1.01, 10.17, 46.95], [-2.93, 4.38, 47.08], [-4.4, 5.43, 45.85], [0.46, 9.12, 43.34], [-1.01, 10.17, 42.11], [-2.93, 4.38, 42.24], [-4.4, 5.43, 41.01], [0.46, 9.12, 38.5], [-1.01, 10.17, 37.27], [-2.93, 4.38, 37.4], [-4.4, 5.43, 36.17], [0.41, 9.18, 33.43], [-0.98, 10.2, 32.08], [-2.93, 4.38, 32.24], [-4.4, 5.44, 31.13], [3.39, 7.02, 53.15], [1.92, 8.07, 51.9], [-0.0, 2.27, 52.05], [-1.47, 3.33, 50.81], [3.39, 7.01, 48.18], [1.92, 8.06, 46.95], [0.0, 2.27, 47.08], [-1.47, 3.32, 45.85], [3.39, 7.01, 43.34], [1.92, 8.06, 42.11], [0.0, 2.27, 42.24], [-1.47, 3.32, 41.01], [3.39, 7.01, 38.5], [1.92, 8.06, 37.27], [0.0, 2.27, 37.4], [-1.47, 3.32, 36.17], [3.42, 7.02, 33.79], [1.94, 8.02, 32.43], [-0.04, 2.29, 32.82], [-1.31, 3.21, 31.25], [-2.48, 11.24, 53.15], [-3.95, 12.29, 51.9], [-5.87, 6.49, 52.05], [-7.33, 7.55, 50.81], [-2.48, 11.23, 48.18], [-3.94, 12.28, 46.95], [-5.87, 6.48, 47.08], [-7.33, 7.54, 45.85], [-2.48, 11.23, 43.34], [-3.94, 12.28, 42.11], [-5.87, 6.48, 42.24], [-7.33, 7.54, 41.01], [-2.48, 11.23, 38.5], [-3.94, 12.28, 37.27], [-5.87, 6.48, 37.4], [-7.33, 7.54, 36.17], [-2.46, 11.2, 33.42], [-4.0, 12.32, 32.45], [-5.86, 6.49, 32.3], [-7.47, 7.64, 31.27], [-1.81, 5.97, 53.15], [-3.27, 7.02, 51.9], [-0.68, 7.55, 52.05], [-2.14, 8.6, 50.81], [-1.8, 5.96, 48.18], [-3.27, 7.01, 46.95], [-0.67, 7.54, 47.08], [-2.14, 8.59, 45.85], [-1.8, 5.96, 43.34], [-3.27, 7.01, 42.11], [-0.67, 7.54, 42.24], [-2.14, 8.59, 41.01], [-1.8, 5.96, 38.5], [-3.27, 7.01, 37.27], [-0.67, 7.54, 37.4], [-2.14, 8.59, 36.17], [-1.86, 5.98, 33.43], [-3.28, 6.98, 32.08], [-0.67, 7.54, 32.35], [-2.14, 8.59, 30.93], [1.13, 3.86, 53.15], [-0.34, 4.91, 51.9], [2.26, 5.44, 52.05], [0.79, 6.49, 50.81], [1.13, 3.85, 48.18], [-0.34, 4.9, 46.95], [2.26, 5.43, 47.08], [0.79, 6.48, 45.85], [1.13, 3.85, 43.34], [-0.34, 4.9, 42.11], [2.26, 5.43, 42.24], [0.79, 6.48, 41.01], [1.13, 3.85, 38.5], [-0.34, 4.9, 37.27], [2.26, 5.43, 37.4], [0.79, 6.48, 36.17], [1.13, 3.81, 33.79], [-0.29, 4.89, 32.41], [2.24, 5.45, 32.79], [0.91, 6.41, 31.52], [-4.74, 8.08, 53.15], [-6.21, 9.13, 51.9], [-3.61, 9.66, 52.05], [-5.07, 10.71, 50.81], [-4.74, 8.07, 48.18], [-6.2, 9.12, 46.95], [-3.61, 9.65, 47.08], [-5.07, 10.7, 45.85], [-4.74, 8.07, 43.34], [-6.2, 9.12, 42.11], [-3.61, 9.65, 42.24], [-5.07, 10.7, 41.01], [-4.74, 8.07, 38.5], [-6.2, 9.12, 37.27], [-3.61, 9.65, 37.4], [-5.07, 10.7, 36.17], [-4.69, 8.06, 33.43], [-6.25, 9.16, 32.47], [-3.6, 9.64, 32.29], [-5.18, 10.77, 31.29]], "largest_force_eV_per_A": 0.04}, "notes_on_the_results": {"warnings": ["r²SCAN all but closes SnO's gap, so its edges are less sure."]}, "run_times": ["structure search with the learned potential PET-MAD and D3 (200 atoms): 358 s on 16 vCPUs (AMD EPYC).", "r²SCAN+rVV10 potentials and edges of a bulk crystal in our DFT code, 2 runs (4 to 10 atoms): 7 to 39 s each on 16 vCPUs (AMD EPYC, Intel Xeon).", "HSE06 band edges of a bulk crystal in our DFT code, 2 runs (4 to 10 atoms): 8 to 19 s each on 16 vCPUs (AMD EPYC).", "r²SCAN+rVV10 relaxation of a slab in our DFT code, 3 runs (80 to 200 atoms): 54 to 532 s each on 16 vCPUs (AMD EPYC).", "r²SCAN+rVV10 single point of a slab in our DFT code, 3 runs (80 to 200 atoms): 68 to 513 s each on 16 vCPUs (AMD EPYC)."]}